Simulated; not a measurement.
{"material": "R-3m GeSb₂Te₄(0001) on P-3m1 SrZn₂As₂(0001)", "family": "junctions of semiconductors and insulators", "design": {"substrate": "SrZn2As2", "film": "GeSb2Te4", "fit": 1}, "method": "One abrupt interface between two stoichiometric slabs in vacuum, at 0 K, with the film strained to the substrate. Indices are on the axes of each space group's standard setting. Each crystal was relaxed beforehand in r²SCAN+rVV10 in VASP. The learned potential PET-MAD ranked its faces and endings, and with D3 chose the arrangement, and but for magnetic metals and some other magnets set the film's thinning and inner displacements and each slab's far face, which DFT holds as they are. r²SCAN+rVV10 in our DFT code (PAW, 480 eV, dipole correction) relaxed up to 6 Å on each side of the interface, and the same atoms of each slab alone, for up to three pairs of endings. The values are those of the pair with the highest work of separation less the cost of its two cuts, which is the potential's less what the bare slabs gain in DFT. Band edges are those of the unstrained bulk crystals in HSE06, plus any spin–orbit shift, lined up by the atoms' potentials in each slab's middle, and followed to the interface along any field there. The spin–orbit shifts of GeSb₂Te₄ are HSE06's own, on that build. They're how far the whole zone's edges move, against the mean potential, when the coupling is turned on. The spin–orbit shifts of SrZn₂As₂ are from r²SCAN in VASP.", "check_against_measurements": {"summary": "The valence offsets were compared with published measurements on 103 pairs, whatever face was measured, and the conduction offsets on 40, many of them derived from measured gaps. They were 0.91 and 0.93 eV off (root mean square). Half of the valence offsets were within 0.38 eV, but 19 missed by over 1 eV, and the worst by 3.9 eV. Sorted afterwards, those with a face that is said to be made neutral by a partly filled plane, or with a warning of a field, did no better than predicting no change, and those with a gap of over 6 eV were about 1.2 eV off. The work and the dipole are unchecked. About a fifth of the library was added after this comparison: most of its magnets, ordered alloys and semimetals, every crystal of over 24 atoms, and those with Pr, Nd or a noble gas.", "properties": {"valence offset": {"bar": "missed, with a mean error in a change of 0.92 eV, against a bar of 0.35 and 1.76 for predicting no change", "least_change_taken_as_resolved": "0.95 eV"}, "conduction offset": {"bar": "missed, with a mean error in a change of 0.70 eV, against a bar of 0.35 and 1.42 for predicting no change", "least_change_taken_as_resolved": "0.95 eV"}}}, "known_limit": "Our DFT code often warns that a k-mesh, which is shifted off Γ, lacks the crystal's symmetry. For 107 bulk crystals with that warning, the HSE06 gaps were within 0.1 eV of VASP's. Its effect on the slabs is untested.", "warnings": ["GeSb₂Te₄ is a small ordered cell, which stands for a crystal whose mixed atoms are usually disordered. Its gap and band edges may differ from a random one's by a few tenths of an eV.", "Nothing tests how far the two crystals would react in time, or whether this interface could be grown. Other faces, endings or oxygen contents can give very different values."], "caution": "Some of these results are doubtful; see the notes after them.", "substrate": {"formula": "SrZn2As2", "space_group": "P-3m1", "lattice_lengths_A": [4.202, 4.202, 7.247], "face": "(0001)", "cells_in_the_ending": 1, "outer_planes_before_relaxing": "Zn, As at 0.7 Å, Sr at 2.7 Å", "on_the_relaxed_bare_face": "each element's outermost atom lies at a depth of 0.0 Å for Zn, 0.3 Å for As and 2.5 Å for Sr", "hse06_gap_eV": 1.09, "r2scan_rvv10_gap_without_spin_orbit_coupling_eV": 0.73, "spin_orbit_coupling_included": true, "bare_ionisation_energy_eV": 4.71, "bare_electron_affinity_eV": 3.62}, "film": {"formula": "GeSb2Te4", "space_group": "R-3m", "lattice_lengths_A": [4.26, 4.26, 41.25], "face": "(0001)", "cells_in_the_ending": 1, "outer_planes_before_relaxing": "Te, Sb at 1.7 Å", "on_the_relaxed_bare_face": "each element's outermost atom lies at a depth of 0.0 Å for Te, 1.7 Å for Sb and 5.4 Å for Ge", "note": "The lattice lengths are the unstrained crystal's, and the bare levels the strained film's.", "hse06_gap_eV": 0.12, "r2scan_rvv10_gap_without_spin_orbit_coupling_eV": 0.31, "spin_orbit_coupling_included": true, "bare_ionisation_energy_eV": 4.5, "bare_electron_affinity_eV": 4.37}, "fit": "1 cell of GeSb₂Te₄(0001) on 1 of SrZn₂As₂(0001), with [11-20] along [11-20], in 15.3 Å² and 34 atoms; the film is strained by −1.4% and −1.4% in the plane and +1.5% along its normal", "values": {"valence_offset_eV": null, "conduction_offset_eV": null, "work_of_separation_J_per_m2": 0.49, "shortest_distance_across_A": 2.85, "interface_dipole_eV": null, "alignment": null}, "standard_errors": {"valence_offset_eV": null, "conduction_offset_eV": null, "interface_dipole_eV": null}, "definitions": {"valence_offset_eV": "The film's valence edge less the substrate's.", "conduction_offset_eV": "The film's conduction edge less the substrate's.", "work_of_separation_J_per_m2": "The energy to part the interface into two relaxed slabs, with the film still strained.", "shortest_distance_across_A": "The shortest distance between an atom of the substrate and one of the film.", "interface_dipole_eV": "How far joining raises the film's levels against the substrate's, from where a common vacuum level puts them.", "standard_errors": "Rough allowances for tied endings, a field in a slab, charge in r²SCAN's bands or a semimetal's gap on the k-mesh. They aren't statistical, and leave out the method's own error."}, "search": ["the learned potential PET-MAD, with D3's dispersion, relaxed 32 placings, and has a work of separation of 0.62 J/m² for this one", "SrZn₂As₂ ends, before relaxing and in one cell of its face, in Zn, As at 0.7 Å, Sr at 2.7 Å", "GeSb₂Te₄ ends, before relaxing and in one cell of its face, in Te, Sb at 1.7 Å"], "other_endings": [], "bonding": "shortest distance across 2.85 Å (Te–Zn, the film's atom first); contacts within 1.17 times their covalent radii and 0.7 Å of both atoms' shortest: Te–Zn 6.5 per nm² at 2.85 Å", "structure": {"cell_A": [[4.202, 0.0, 0.0], [-2.101, 3.639, 0.0], [0.0, 0.0, 69.12]], "symbols": "Zn As Sr As Zn Zn As Sr As Zn Zn As Sr As Zn Zn As Sr As Zn Te Sb Te Ge Te Sb Te Te Sb Te Ge Te Sb Te", "substrate_atoms": 20, "positions_from_the_learned_potential_A": [[2.1, 1.21, 7.37], [-0.0, 2.43, 7.72], [0.0, 0.0, 9.82], [2.1, 1.21, 11.79], [-0.0, 2.43, 12.51], [2.1, 1.21, 14.38], [-0.0, 2.43, 15.1], [0.0, 0.0, 17.07], [2.1, 1.21, 19.04], [-0.0, 2.43, 19.76], [2.1, 1.21, 21.63], [-0.0, 2.43, 22.35], [0.0, 0.0, 24.32], [2.1, 1.21, 26.29], [-0.0, 2.43, 27.01], [2.1, 1.21, 28.88], [-0.0, 2.42, 29.58], [2.1, 3.64, 31.58], [2.1, 1.21, 33.57], [-0.0, 2.42, 34.11], [2.09, 3.64, 61.75], [-0.01, 2.42, 60.03], [2.09, 1.21, 57.99], [2.09, 3.63, 56.31], [-0.01, 2.42, 54.6], [2.09, 1.21, 52.57], [2.09, 3.64, 50.84], [-0.01, 2.42, 47.83], [2.09, 1.21, 46.1], [2.09, 3.64, 44.07], [-0.01, 2.42, 42.36], [2.09, 1.21, 40.67], [2.09, 3.64, 38.64], [-0.01, 2.42, 36.91]], "relaxed_positions_A": [[2.1, 1.21, 7.37], [-0.0, 2.43, 7.72], [0.0, 0.0, 9.82], [2.1, 1.21, 11.79], [0.0, 2.43, 12.51], [2.1, 1.21, 14.38], [0.0, 2.43, 15.1], [0.0, 0.0, 17.07], [2.1, 1.21, 19.04], [0.0, 2.43, 19.76], [2.1, 1.21, 21.63], [0.0, 2.43, 22.35], [0.0, 0.0, 24.32], [2.1, 1.21, 26.29], [0.0, 2.43, 27.01], [2.1, 1.21, 28.88], [-0.0, 2.43, 29.59], [2.1, 3.64, 31.55], [2.1, 1.21, 33.6], [-0.0, 2.42, 34.08], [2.09, 3.64, 61.76], [-0.0, 2.43, 60.03], [2.09, 1.21, 57.99], [2.09, 3.64, 56.32], [-0.01, 2.42, 54.61], [2.09, 1.21, 52.57], [2.09, 3.64, 50.84], [-0.01, 2.42, 47.84], [2.09, 1.21, 46.11], [2.09, 3.64, 44.07], [-0.01, 2.42, 42.36], [2.09, 1.21, 40.67], [2.09, 3.64, 38.65], [-0.0, 2.42, 36.92]], "largest_force_eV_per_A": 0.027}, "notes_on_the_results": {"warnings": ["Spin–orbit coupling may close or invert GeSb₂Te₄'s gap, so its edges may be out by a few tenths of an eV.", "The comparison with measurements had no search of the whole zone, and took every spin–orbit shift from r²SCAN, so it doesn't test how the edges of GeSb₂Te₄ are found here."], "why_null": "Values of valence_offset_eV, conduction_offset_eV, interface_dipole_eV and alignment that aren't known to be sound are left out."}, "run_times": ["structure search with the learned potential PET-MAD and D3 (34 atoms): 77 s on 16 vCPUs (AMD EPYC).", "r²SCAN+rVV10 potentials and edges of a bulk crystal in our DFT code, 2 runs (5 to 7 atoms): 5 to 18 s each on 16 vCPUs (AMD EPYC, Intel Xeon).", "HSE06 band edges of a bulk crystal in our DFT code, 2 runs (5 to 7 atoms): 7 to 31 s each on 16 vCPUs (AMD EPYC).", "r²SCAN+rVV10 relaxation of a slab in our DFT code, 3 runs (14 to 34 atoms): 18 to 113 s each on 16 vCPUs (AMD EPYC).", "r²SCAN+rVV10 single point of a slab in our DFT code, 3 runs (14 to 34 atoms): 15 to 52 s each on 16 vCPUs (AMD EPYC, Intel Xeon).", "HSE06 band edges of SrZn₂As₂, at listed points and over the zone, in our DFT code (5 atoms): 10 s on 16 vCPUs (AMD EPYC).", "HSE06 band edges of GeSb₂Te₄, at listed points and over the zone, in our DFT code (7 atoms): 35 s on 16 vCPUs (Intel Xeon).", "HSE06 band edges of GeSb₂Te₄ over the zone, without and with spin–orbit coupling, each started from r²SCAN, in our DFT code (7 atoms): 131 s on 16 vCPUs (Intel Xeon)."]}